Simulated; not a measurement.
{"series": "Pairs of Mg on a site of Al with a defect on a site of O in rhombohedral LaAlO3, at the charge 0", "what_changes": "the partner", "about": "These values are gathered from the members' own records, and the series may have further members that aren't given here. A pair of members is compared in the methods that have both. The methods disagree on it if two put it in opposite orders, each by more than any stated margin, and it's otherwise too close to tell if one is within that margin. Signs are counted likewise. A percentage is null where the mean size is within the margin. Agreement between methods doesn't show that they're right.", "quantities": [{"quantity": "the relaxation volume, in Å³", "methods_and_checks": ["Plane-wave PAW DFT, from supercells' stresses, with each method on its own lattice. Against measurements, and as a share of their mean size, HSE06 missed the volumes of 12 dopants in Si, Ge, GaAs and diamond by 20% on average, the pressure shifts of 16 levels in Si, Ge, GaAs and InP by 19%, and the traceless dipoles of 6 defects in Si and diamond by 26%, with every clear sign right. Most of those levels' shifts are largely the band's own. No other host was checked, and so no oxide or nitride."], "members": [{"member": "F on a site of O", "HSE06": 7.1, "DD-r²SCAN": 6.5, "r²SCAN": 6.6, "HSEsol": 6.5}, {"member": "a vacancy of O", "HSE06": 4.7, "DD-r²SCAN": 4.5, "r²SCAN": 4.5}], "agreement": {"margin": 0.7, "all methods": {"on_each_member's_sign": {"agree": 2, "disagree": 0}, "on_each_pair's_order": {"agree": 1, "disagree": 0}}, "DD-r²SCAN against HSE06": {"on_each_member's_sign": {"agree": 2, "disagree": 0}, "on_each_pair's_order": {"agree": 1, "disagree": 0}, "mean_difference": -0.4, "mean_absolute_difference_as_percent_of_the_mean_size": 6.8, "mean_absolute_difference_in_changes_between_members_as_percent_of_their_mean_size": 16.7}, "r²SCAN against HSE06": {"on_each_member's_sign": {"agree": 2, "disagree": 0}, "on_each_pair's_order": {"agree": 1, "disagree": 0}, "mean_difference": -0.35, "mean_absolute_difference_as_percent_of_the_mean_size": 5.9, "mean_absolute_difference_in_changes_between_members_as_percent_of_their_mean_size": 12.5}}}]}